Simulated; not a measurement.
{"formula": "Gd5Tc2O12", "space_group": "C2/m", "property": "orbital make-up of the electronic states", "method": {"name": "r²SCAN, with Löwdin's projections of the states", "program": "our DFT code", "known_error": "In our tests on 61 crystals, our DFT code and VASP agreed within 0.05 eV on a centre and 1 point on a share nine times in ten, but another choice of orbitals often changes a share by 10 to 60% of itself, and typically moves a centre by 0.1 eV, or by 0.3 for an early metal's d and 0.7 for a metal's p."}, "notes": ["Our DFT code projects the states on free atoms' orbitals, made orthogonal by Löwdin's method, and our own script averages over energy, so counts and shares are approximate.", "A shell's centre is the mean energy of the middle 80% of its filled states, over all its element's atoms, and its marks are the means around their 10% and 90% points. Its count includes its share of the bonds, so a formally empty shell has one too.", "What a shell has below the lowest energy that is counted, as in the 2s bands of N, O and F, is left out, so its count can be short.", "r²SCAN puts Gd's filled 4f states about 3 eV too high, and its empty ones too low.", "Energies are from the valence-band top, and states are counted down to −12 eV. A shell may have gaps between its marks, so its centre is a mean and needn't be a level. Weight in a distant band can pull a mark far out, and the centre too.", "The shares of the highest filled and the lowest empty state are means over any states that are degenerate with them. Those within 0.3 eV can differ, since a flatter band nearby can outweigh that state.", "The rest of the states lies in shells that aren't named, such as most elements' outer s, or in no orbital, as between the atoms. Most metals' empty p shells aren't projected on, so their neighbours' counts and shares take in part of that weight.", "The d shell of Gd is wide enough to take in part of the neighbours' states, so its weight in the filled states can be too high.", "These states are calculated without spin–orbit coupling, which would split Gd 4f.", "The remaining notes are on the crystal's structure and ground state.", "r²SCAN can choose the wrong magnetic order, or give one to a crystal that really has none."], "caution": "The crystal's structure or ground state is in some doubt; see the notes after the results.", "structure": {"cell": {"a": 12.527, "b": 5.715, "c": 7.547, "beta": 107.78}, "sites": [["Gd", "2a", 0, 0, 0], ["Gd", "4i", 0.3051, 0, 0.1428], ["Gd", "4i", 0.3129, 0, 0.6709], ["Tc", "4h", 0, 0.2216, 0.5], ["O", "4i", -0.0002, 0, 0.3012], ["O", "4i", 0.499, 0, 0.3265], ["O", "8j", 0.1545, 0.2515, 0.0755], ["O", "8j", 0.1621, 0.2508, 0.5812]], "relaxed_in": "r²SCAN", "starting_structure": "a guess, made by putting other elements into another crystal's structure, and relaxing or resizing it with learned potentials"}, "values": {"filled_shells": {"Gd 5d": {"electrons_per_atom": 1.2, "centre_eV": -3.54, "lower_mark_eV": -5.7, "upper_mark_eV": -2.0}, "Gd 4f": {"electrons_per_atom": 7.1, "centre_eV": -3.24, "lower_mark_eV": -3.6, "upper_mark_eV": -2.5}, "Tc 4d": {"electrons_per_atom": 4.7, "centre_eV": -4.22, "lower_mark_eV": -6.7, "upper_mark_eV": -0.2}, "O 2p": {"electrons_per_atom": 4.9, "centre_eV": -3.39, "lower_mark_eV": -5.9, "upper_mark_eV": -1.7}}, "shares_within_0.3_eV_of_the_valence_band_top_percent": {"Tc 4d": 52, "O 2p": 40, "Gd 5d": 4, "Gd 4f": 1, "the rest": 2}, "shares_within_0.3_eV_of_the_conduction_band_bottom_percent": {"Tc 4d": 57, "O 2p": 38, "Gd 5d": 2, "Gd 4f": 1, "the rest": 3}, "shares_of_the_highest_filled_state_percent": {"Tc 4d": 53, "O 2p": 41, "Gd 5d": 2, "Gd 4f": 2, "the rest": 2}, "shares_of_the_lowest_empty_state_percent": {"Tc 4d": 58, "O 2p": 36, "Gd 5d": 2, "Gd 4f": 1, "the rest": 3}}, "ground_state": {"method": "r²SCAN", "program": "our DFT code", "energy_above_hull_meV_per_atom": 0, "magnetic_order": "antiferromagnetic"}, "notes_on_the_results": {"notes": ["The remaining notes are on the crystal's structure and ground state.", "Without a U, the gap in r²SCAN of a compound with moments on an open d shell can be several times too narrow."]}, "run_times": {"this_property": ["Our DFT code, r²SCAN single point with density of states (38 atoms, 80 k-points, 441-point k-mesh for the density of states, spin-polarised): 8.6 min on 16 vCPUs (Intel Xeon)."]}}